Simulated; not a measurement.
{"material": "P4/nmm SrTiN₂(001) on F-43m AlSb(100)", "family": "junctions of semiconductors and insulators", "design": {"substrate": "AlSb", "film": "SrTiN2", "fit": 1}, "method": "One abrupt interface between two stoichiometric slabs in vacuum, at 0 K, with the film strained to the substrate. Indices are on the axes of each space group's standard setting. Each crystal was relaxed beforehand in r²SCAN+rVV10 in VASP. The learned potential PET-MAD ranked its faces and endings, and with D3 chose the arrangement, and but for magnetic metals and some other magnets set the film's thinning and inner displacements and each slab's far face, which DFT holds as they are. r²SCAN+rVV10 in our DFT code (PAW, 480 eV, dipole correction) relaxed up to 6 Å on each side of the interface, and the same atoms of each slab alone, for up to three pairs of endings. The values are those of the pair with the highest work of separation less the cost of its two cuts, which is the potential's. A further search with PET-MAD and D3 then tried the pairs of endings for which the first had kept no abrupt placing, and kept the lowest abrupt one or, failing that, the lowest that reacts. Its best pair of endings was relaxed in the same way, with its next if that was within 0.5 J/m², unless the potential put them over 1.5 J/m² behind the first search's best. They're ranked against single points of the first search's leading pair on that build, whose relaxed bare film they use where they share it. In that ranking the cuts' costs are from the bare slabs' DFT energies, with the potential's allowance for one face of a slab having relaxed more than the other. Any lead of under 0.4 J/m² then counts as a tie. Band edges are those of the unstrained bulk crystals in HSE06, plus any spin–orbit shift, lined up by the atoms' potentials in each slab's middle, and followed to the interface along any field there. The spin–orbit shifts of AlSb and SrTiN₂ are from r²SCAN in VASP.", "check_against_measurements": {"summary": "The valence offsets were compared with published measurements on 103 pairs, whatever face was measured, and the conduction offsets on 40, many of them derived from measured gaps. They were 0.91 and 0.93 eV off (root mean square). Half of the valence offsets were within 0.38 eV, but 19 missed by over 1 eV, and the worst by 3.9 eV. Sorted afterwards, those with a face that is said to be made neutral by a partly filled plane, or with a warning of a field, did no better than predicting no change, and those with a gap of over 6 eV were about 1.2 eV off. The work and the dipole are unchecked. About a fifth of the library was added after this comparison: most of its magnets, ordered alloys and semimetals, every crystal of over 24 atoms, and those with Pr, Nd or a noble gas.", "properties": {"valence offset": {"bar": "missed, with a mean error in a change of 0.92 eV, against a bar of 0.35 and 1.76 for predicting no change", "least_change_taken_as_resolved": "0.95 eV"}, "conduction offset": {"bar": "missed, with a mean error in a change of 0.70 eV, against a bar of 0.35 and 1.42 for predicting no change", "least_change_taken_as_resolved": "0.95 eV"}}}, "known_limit": "Our DFT code often warns that a k-mesh, which is shifted off Γ, lacks the crystal's symmetry. For 107 bulk crystals with that warning, the HSE06 gaps were within 0.1 eV of VASP's. Its effect on the slabs is untested.", "warnings": ["Nothing tests how far the two crystals would react in time, or whether this interface could be grown. Other faces, endings or oxygen contents can give very different values."], "caution": "Some of these results are doubtful; see the notes after them.", "substrate": {"formula": "AlSb", "space_group": "F-43m", "lattice_lengths_A": [6.165, 6.165, 6.165], "face": "(100)", "cells_in_the_ending": 2, "outer_planes_before_relaxing": "Al, Sb₂ at 1.5 Å", "on_the_relaxed_bare_face": "each element's outermost atom lies at a depth of 0.0 Å for Sb and 0.2 Å for Al", "hse06_gap_eV": 1.55, "r2scan_rvv10_gap_without_spin_orbit_coupling_eV": 1.45, "spin_orbit_coupling_included": true, "bare_ionisation_energy_eV": null, "bare_electron_affinity_eV": null}, "film": {"formula": "SrTiN2", "space_group": "P4/nmm", "lattice_lengths_A": [3.877, 3.877, 7.692], "face": "(001)", "cells_in_the_ending": 1, "outer_planes_before_relaxing": "SrN, Ti at 1.9 Å, N₂ at 2.6 Å", "on_the_relaxed_bare_face": "each element's outermost atom lies at a depth of 0.0 Å for Sr, 0.1 Å for N and 1.9 Å for Ti", "note": "The lattice lengths are the unstrained crystal's, and the bare levels the strained film's.", "hse06_gap_eV": 1.92, "r2scan_rvv10_gap_without_spin_orbit_coupling_eV": 1.15, "spin_orbit_coupling_included": true, "bare_ionisation_energy_eV": 3.27, "bare_electron_affinity_eV": 1.35}, "fit": "5 cells of SrTiN₂(001) on 4 of AlSb(100), with [2-10] along [01-1], in 76.0 Å² and 184 atoms; the film is strained by +0.6% and +0.6% in the plane and −0.3% along its normal", "values": {"valence_offset_eV": null, "conduction_offset_eV": null, "work_of_separation_J_per_m2": 1.23, "shortest_distance_across_A": 1.85, "interface_dipole_eV": null, "alignment": null}, "standard_errors": {}, "definitions": {"valence_offset_eV": "The film's valence edge less the substrate's.", "conduction_offset_eV": "The film's conduction edge less the substrate's.", "work_of_separation_J_per_m2": "The energy to part the interface into two relaxed slabs, with the film still strained.", "shortest_distance_across_A": "The shortest distance between an atom of the substrate and one of the film.", "interface_dipole_eV": "How far joining raises the film's levels against the substrate's, from where a common vacuum level puts them."}, "search": ["the learned potential PET-MAD, with D3's dispersion, relaxed 32 placings of 2 pairs of endings in its first search and 32 more in its further one, and has a work of separation of 1.18 J/m² for the reported placing", "AlSb(100) is made neutral by a partly filled outer plane, and ends, before relaxing and in 2 cells of its face, in Al, Sb₂ at 1.5 Å", "SrTiN₂ ends, before relaxing and in one cell of its face, in SrN, Ti at 1.9 Å, N₂ at 2.6 Å"], "other_endings": null, "bonding": "shortest distance across 1.85 Å (N–Al, the film's atom first); contacts within 1.17 times their covalent radii and 0.7 Å of both atoms' shortest: N–Al 2.6 per nm² at 1.85–1.88 Å, Sr–Sb 7.9 per nm² at 3.20–3.59 Å", "structure": {"cell_A": [[0.0, 8.719, 0.0], [-8.719, 0.0, 0.0], [0.0, 0.0, 60.48]], "symbols": "Al Sb Sb Al Al Sb Sb Al Al Sb Sb Al Al Sb Sb Al Al Sb Sb Al Al Sb Sb Al Al Sb Sb Al Al Sb Sb Al Al Sb Sb Al Al Sb Sb Al Al Sb Sb Al Al Sb Sb Al Al Sb Sb Al Al Sb Sb Al Al Sb Sb Al Al Sb Sb Al Sr N Ti N N Ti N Sr Sr N Ti N N Ti N Sr Sr N Ti N N Ti N Sr Sr N Ti N N Ti N Sr Sr N Ti N N Ti N Sr Sr N Ti N N Ti N Sr Sr N Ti N N Ti N Sr Sr N Ti N N Ti N Sr Sr N Ti N N Ti N Sr Sr N Ti N N Ti N Sr Sr N Ti N N Ti N Sr Sr N Ti N N Ti N Sr Sr N Ti N N Ti N Sr Sr N Ti N N Ti N Sr Sr N Ti N N Ti N Sr", "substrate_atoms": 64, "positions_from_the_learned_potential_A": [[-8.71, 0.04, 8.37], [-6.8, 4.37, 7.64], [-1.9, 4.37, 7.64], [-6.52, 2.19, 9.22], [-2.18, 2.19, 9.22], [-8.71, 2.14, 10.81], [-8.71, 6.58, 10.82], [-0.0, 0.0, 12.35], [-0.0, 4.36, 12.35], [-6.54, 4.36, 13.89], [-2.18, 4.36, 13.89], [-6.54, 2.18, 15.43], [-2.18, 2.18, 15.43], [-8.72, 2.18, 16.98], [-8.72, 6.54, 16.98], [-8.72, 0.0, 18.52], [-8.72, 4.36, 18.52], [-6.54, 4.36, 20.06], [-2.18, 4.36, 20.06], [-6.54, 2.18, 21.6], [-2.18, 2.18, 21.6], [-8.72, 2.18, 23.14], [-8.72, 6.54, 23.14], [-8.72, 0.0, 24.68], [-0.0, 4.36, 24.68], [-6.53, 4.37, 26.31], [-2.18, 4.25, 26.14], [-6.29, 2.21, 27.96], [-2.02, 2.12, 27.72], [-8.63, 2.14, 29.37], [-0.41, 6.8, 29.2], [-0.77, 4.46, 30.4], [-4.35, 4.4, 8.37], [-2.44, 0.01, 7.64], [-6.26, 0.01, 7.64], [-2.16, 6.55, 9.22], [-6.54, 6.55, 9.22], [-4.35, 6.5, 10.81], [-4.35, 2.22, 10.82], [-4.36, 4.36, 12.35], [-4.36, 0.0, 12.35], [-2.18, 0.0, 13.89], [-6.54, 0.0, 13.89], [-2.18, 6.54, 15.43], [-6.54, 6.54, 15.43], [-4.36, 6.54, 16.98], [-4.36, 2.18, 16.98], [-4.36, 4.36, 18.52], [-4.36, 0.0, 18.52], [-2.18, 0.0, 20.06], [-6.54, 0.0, 20.06], [-2.18, 6.54, 21.6], [-6.54, 6.54, 21.6], [-4.36, 6.54, 23.14], [-4.36, 2.18, 23.14], [-4.36, 4.36, 24.68], [-4.36, 0.0, 24.68], [-2.18, 8.69, 26.15], [-6.54, 0.09, 26.28], [-2.46, 6.45, 27.55], [-6.66, 6.63, 27.79], [-4.48, 6.21, 29.27], [-3.93, 2.04, 29.52], [-2.86, 8.1, 30.35], [-0.95, 4.45, 52.84], [-1.82, 1.83, 52.7], [-1.83, 1.84, 50.89], [-2.7, 3.58, 50.23], [-0.09, 2.71, 50.23], [-0.96, 4.45, 49.58], [-0.96, 4.45, 47.76], [-1.83, 1.83, 47.65], [-0.96, 4.45, 45.16], [-1.83, 1.83, 45.06], [-1.83, 1.83, 43.24], [-2.7, 3.57, 42.57], [-0.09, 2.7, 42.58], [-0.96, 4.45, 41.91], [-0.96, 4.45, 40.09], [-1.83, 1.83, 39.98], [-0.96, 4.45, 37.49], [-1.83, 1.83, 37.39], [-1.83, 1.83, 35.56], [-2.66, 3.6, 34.89], [-0.11, 2.73, 34.86], [-0.95, 4.46, 34.17], [-0.96, 4.44, 32.24], [-1.79, 1.85, 32.24], [-6.18, 6.2, 52.84], [-7.05, 3.58, 52.7], [-7.06, 3.58, 50.89], [-7.94, 5.32, 50.23], [-5.32, 4.45, 50.23], [-6.19, 6.19, 49.58], [-6.19, 6.19, 47.76], [-7.06, 3.58, 47.65], [-6.19, 6.19, 45.16], [-7.06, 3.57, 45.06], [-7.06, 3.58, 43.24], [-7.93, 5.32, 42.57], [-5.32, 4.45, 42.58], [-6.19, 6.19, 41.91], [-6.19, 6.19, 40.09], [-7.06, 3.58, 39.98], [-6.19, 6.19, 37.49], [-7.06, 3.57, 37.39], [-7.07, 3.58, 35.58], [-8.0, 5.3, 34.91], [-5.32, 4.46, 35.02], [-6.2, 6.17, 34.29], [-6.23, 6.14, 32.52], [-6.87, 3.45, 32.07], [-7.92, 0.97, 52.84], [-0.08, 7.07, 52.7], [-0.08, 7.07, 50.89], [-0.96, 0.09, 50.23], [-7.06, 7.94, 50.23], [-7.93, 0.96, 49.58], [-7.93, 0.96, 47.76], [-0.09, 7.06, 47.65], [-7.93, 0.96, 45.16], [-0.09, 7.06, 45.06], [-0.09, 7.06, 43.24], [-0.96, 0.09, 42.57], [-7.06, 7.93, 42.58], [-7.93, 0.96, 41.91], [-7.93, 0.96, 40.09], [-0.09, 7.06, 39.98], [-7.93, 0.96, 37.49], [-0.09, 7.06, 37.39], [-0.09, 7.07, 35.56], [-0.99, 0.07, 34.86], [-7.07, 7.91, 35.0], [-7.9, 0.97, 34.32], [-7.81, 0.92, 32.55], [-8.68, 7.16, 32.35], [-4.44, 2.71, 52.84], [-5.31, 0.09, 52.7], [-5.31, 0.09, 50.89], [-6.19, 1.83, 50.23], [-3.58, 0.96, 50.23], [-4.44, 2.71, 49.58], [-4.44, 2.7, 47.76], [-5.32, 0.09, 47.65], [-4.44, 2.7, 45.16], [-5.32, 0.09, 45.06], [-5.32, 0.09, 43.24], [-6.19, 1.83, 42.57], [-3.57, 0.96, 42.58], [-4.45, 2.7, 41.91], [-4.44, 2.7, 40.09], [-5.32, 0.09, 39.98], [-4.44, 2.7, 37.49], [-5.32, 0.09, 37.39], [-5.32, 0.08, 35.58], [-6.19, 1.82, 35.06], [-3.55, 0.92, 34.93], [-4.46, 2.68, 34.35], [-4.55, 2.71, 32.6], [-5.46, 0.08, 32.06], [-2.69, 7.94, 52.84], [-3.57, 5.32, 52.7], [-3.57, 5.32, 50.89], [-4.45, 7.06, 50.23], [-1.83, 6.19, 50.23], [-2.7, 7.94, 49.58], [-2.7, 7.93, 47.76], [-3.57, 5.32, 47.65], [-2.7, 7.94, 45.16], [-3.57, 5.32, 45.06], [-3.57, 5.32, 43.24], [-4.45, 7.06, 42.57], [-1.83, 6.19, 42.58], [-2.7, 7.93, 41.91], [-2.7, 7.93, 40.09], [-3.57, 5.32, 39.98], [-2.7, 7.94, 37.49], [-3.57, 5.32, 37.39], [-3.57, 5.32, 35.55], [-4.4, 7.07, 34.85], [-1.84, 6.2, 34.74], [-2.73, 7.94, 34.15], [-2.73, 8.02, 32.23], [-3.74, 5.18, 32.23]], "relaxed_positions_A": [[-8.71, 0.04, 8.37], [-6.8, 4.37, 7.64], [-1.9, 4.37, 7.64], [-6.52, 2.19, 9.22], [-2.18, 2.19, 9.22], [-8.71, 2.14, 10.81], [-8.71, 6.58, 10.82], [0.0, 0.0, 12.35], [0.0, 4.36, 12.35], [-6.54, 4.36, 13.89], [-2.18, 4.36, 13.89], [-6.54, 2.18, 15.43], [-2.18, 2.18, 15.43], [-8.72, 2.18, 16.98], [-8.72, 6.54, 16.98], [-8.72, 0.0, 18.52], [-8.72, 4.36, 18.52], [-6.54, 4.36, 20.06], [-2.18, 4.36, 20.06], [-6.54, 2.18, 21.6], [-2.18, 2.18, 21.6], [-8.72, 2.18, 23.14], [-8.72, 6.54, 23.14], [-8.72, 0.0, 24.68], [0.0, 4.36, 24.68], [-6.53, 4.38, 26.33], [-2.18, 4.27, 26.15], [-6.28, 2.22, 27.99], [-1.99, 2.12, 27.69], [-8.64, 2.09, 29.39], [-0.42, 6.77, 29.24], [-0.84, 4.4, 30.44], [-4.35, 4.4, 8.37], [-2.44, 0.01, 7.64], [-6.26, 0.01, 7.64], [-2.16, 6.55, 9.22], [-6.54, 6.55, 9.22], [-4.35, 6.5, 10.81], [-4.35, 2.22, 10.82], [-4.36, 4.36, 12.35], [-4.36, 0.0, 12.35], [-2.18, 0.0, 13.89], [-6.54, 0.0, 13.89], [-2.18, 6.54, 15.43], [-6.54, 6.54, 15.43], [-4.36, 6.54, 16.98], [-4.36, 2.18, 16.98], [-4.36, 4.36, 18.52], [-4.36, 0.0, 18.52], [-2.18, 0.0, 20.06], [-6.54, 0.0, 20.06], [-2.18, 6.54, 21.6], [-6.54, 6.54, 21.6], [-4.36, 6.54, 23.14], [-4.36, 2.18, 23.14], [-4.36, 4.36, 24.68], [-4.36, 0.0, 24.68], [-2.18, 8.68, 26.15], [-6.54, 0.11, 26.29], [-2.46, 6.45, 27.57], [-6.66, 6.65, 27.81], [-4.47, 6.26, 29.3], [-3.85, 2.04, 29.54], [-2.84, 8.1, 30.4], [-0.96, 4.45, 52.86], [-1.84, 1.83, 52.72], [-1.84, 1.84, 50.9], [-2.72, 3.58, 50.25], [-0.1, 2.7, 50.25], [-0.97, 4.45, 49.59], [-0.97, 4.45, 47.77], [-1.84, 1.83, 47.67], [-0.97, 4.45, 45.18], [-1.84, 1.83, 45.08], [-1.84, 1.83, 43.25], [-2.72, 3.57, 42.59], [-0.1, 2.7, 42.59], [-0.97, 4.45, 41.93], [-0.97, 4.45, 40.1], [-1.84, 1.83, 40.0], [-0.97, 4.45, 37.51], [-1.84, 1.83, 37.41], [-1.84, 1.83, 35.58], [-2.68, 3.59, 34.92], [-0.12, 2.73, 34.9], [-0.97, 4.45, 34.21], [-0.98, 4.43, 32.28], [-1.81, 1.84, 32.3], [-6.19, 6.2, 52.86], [-7.07, 3.58, 52.72], [-7.07, 3.58, 50.9], [-7.95, 5.32, 50.25], [-5.33, 4.45, 50.25], [-6.2, 6.19, 49.59], [-6.2, 6.19, 47.77], [-7.08, 3.58, 47.67], [-6.2, 6.19, 45.18], [-7.08, 3.57, 45.08], [-7.08, 3.58, 43.25], [-7.95, 5.32, 42.59], [-5.33, 4.45, 42.59], [-6.2, 6.19, 41.93], [-6.2, 6.19, 40.1], [-7.08, 3.58, 40.0], [-6.2, 6.19, 37.51], [-7.08, 3.57, 37.41], [-7.08, 3.58, 35.59], [-8.0, 5.31, 34.92], [-5.33, 4.46, 35.02], [-6.21, 6.18, 34.31], [-6.24, 6.17, 32.53], [-6.93, 3.47, 32.13], [-7.94, 0.97, 52.86], [-0.09, 7.06, 52.72], [-0.1, 7.07, 50.9], [-0.97, 0.09, 50.25], [-7.08, 7.94, 50.25], [-7.95, 0.96, 49.59], [-7.95, 0.96, 47.77], [-0.1, 7.06, 47.67], [-7.95, 0.96, 45.18], [-0.1, 7.06, 45.08], [-0.1, 7.06, 43.25], [-0.97, 0.09, 42.59], [-7.08, 7.93, 42.59], [-7.95, 0.96, 41.93], [-7.95, 0.96, 40.1], [-0.1, 7.06, 40.0], [-7.95, 0.96, 37.51], [-0.1, 7.06, 37.41], [-0.11, 7.06, 35.58], [-1.0, 0.07, 34.89], [-7.08, 7.92, 35.01], [-7.92, 0.97, 34.33], [-7.84, 0.93, 32.57], [-8.71, 7.14, 32.39], [-4.45, 2.71, 52.86], [-5.32, 0.09, 52.72], [-5.33, 0.09, 50.9], [-6.21, 1.83, 50.25], [-3.59, 0.96, 50.25], [-4.46, 2.7, 49.59], [-4.46, 2.7, 47.77], [-5.33, 0.09, 47.67], [-4.46, 2.7, 45.18], [-5.33, 0.09, 45.08], [-5.33, 0.09, 43.25], [-6.2, 1.83, 42.59], [-3.59, 0.96, 42.59], [-4.46, 2.7, 41.93], [-4.46, 2.7, 40.1], [-5.33, 0.09, 40.0], [-4.46, 2.7, 37.51], [-5.33, 0.09, 37.41], [-5.33, 0.08, 35.59], [-6.2, 1.83, 35.06], [-3.56, 0.93, 34.94], [-4.48, 2.68, 34.35], [-4.57, 2.71, 32.6], [-5.47, 0.09, 32.08], [-2.71, 7.94, 52.86], [-3.58, 5.32, 52.72], [-3.58, 5.32, 50.9], [-4.46, 7.06, 50.25], [-1.85, 6.19, 50.25], [-2.72, 7.94, 49.59], [-2.72, 7.93, 47.77], [-3.59, 5.32, 47.67], [-2.72, 7.93, 45.18], [-3.59, 5.32, 45.08], [-3.59, 5.32, 43.25], [-4.46, 7.06, 42.59], [-1.85, 6.19, 42.59], [-2.72, 7.93, 41.93], [-2.72, 7.93, 40.1], [-3.59, 5.32, 40.0], [-2.72, 7.93, 37.51], [-3.59, 5.32, 37.41], [-3.58, 5.32, 35.58], [-4.42, 7.07, 34.9], [-1.85, 6.2, 34.79], [-2.74, 7.94, 34.19], [-2.71, 8.01, 32.27], [-3.75, 5.21, 32.28]], "largest_force_eV_per_A": 0.044}, "notes_on_the_results": {"warnings": ["AlSb's bare levels, and so the dipole, are those of its partly filled plane, and may be far from a real surface's. So may the line-up, where the crystals hardly bond.", "The joined cell has rearranged, moving an atom of Al in AlSb by 1.7 Å, and another search could end elsewhere.", "Alone, the slab of AlSb has rearranged, moving an atom of Al by 1.6 Å. Its bare levels are that slab's, and the work is measured against it.", "The comparison with measurements was made on an earlier build than this pair's runs, and wasn't repeated on theirs."], "why_null": "Values of other_endings, bare_ionisation_energy_eV, bare_electron_affinity_eV, valence_offset_eV, conduction_offset_eV, interface_dipole_eV and alignment that aren't known to be sound are left out."}, "run_times": ["structure search with the learned potential PET-MAD and D3 (184 atoms): 333 s on 16 vCPUs (AMD EPYC).", "r²SCAN+rVV10 potentials and edges of a bulk crystal in our DFT code, 2 runs (2 to 8 atoms): 8 to 14 s each on 16 vCPUs (AMD EPYC).", "HSE06 band edges of a bulk crystal in our DFT code, 2 runs (2 to 8 atoms): 4 to 15 s each on 16 vCPUs (AMD EPYC).", "r²SCAN+rVV10 relaxation of a slab in our DFT code, 4 runs (64 to 184 atoms): 55 to 2,595 s each on 16 vCPUs (AMD EPYC, Intel Xeon).", "r²SCAN+rVV10 single point of a slab in our DFT code (184 atoms): 313 s on 60 vCPUs (AMD EPYC).", "r²SCAN+rVV10 single point of a slab in our DFT code, 2 runs (64 to 120 atoms): 79 to 280 s each on 16 vCPUs (AMD EPYC).", "structure search with the learned potential PET-MAD and D3 (184 atoms): 309 s on 16 vCPUs (AMD EPYC).", "r²SCAN+rVV10 single point of a slab in our DFT code, 2 runs (184 atoms): 461 to 514 s each on 32 vCPUs (Intel Xeon).", "r²SCAN+rVV10 single point of a slab in our DFT code, 2 runs (64 atoms): 89 to 133 s each on 8 vCPUs (AMD EPYC, Intel Xeon).", "r²SCAN+rVV10 single point of a slab in our DFT code (120 atoms): 114 s on 16 vCPUs (AMD EPYC).", "potentials and band edges of a bulk crystal in our DFT code, in r²SCAN+rVV10, 2 runs (2 to 8 atoms): 4 to 5 s each on 16 vCPUs (AMD EPYC).", "r²SCAN+rVV10 relaxation of a slab in our DFT code (184 atoms): 293 s on 16 vCPUs (AMD EPYC).", "r²SCAN+rVV10 relaxation of a slab in our DFT code (64 atoms): 99 s on 8 vCPUs (AMD EPYC).", "energies of bare slabs, with their faces cut and relaxed, in the learned potential PET-MAD with D3 (64 atoms): 21 s on 4 vCPUs (AMD EPYC).", "HSE06 band edges of AlSb, at listed points and over the zone, in our DFT code (2 atoms): 10 s on 16 vCPUs (AMD EPYC).", "HSE06 band edges of SrTiN₂, at listed points and over the zone, in our DFT code (8 atoms): 11 s on 16 vCPUs (AMD EPYC)."]}